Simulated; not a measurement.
{"series": "Adsorption of NHx on Si(111), with one OH on each top Si atom", "what_changes": "the number of H", "about": "These values are gathered from the members' own records, and the series may have further members that aren't given here. A pair of members is compared in the methods that have both. The methods disagree on it if two put it in opposite orders, each by more than any stated margin, and it's otherwise too close to tell if one is within that margin. Signs are counted likewise. A percentage is null where the mean size is within the margin. Agreement between methods doesn't show that they're right.", "quantities": [{"quantity": "adsorption energy, in eV", "methods_and_checks": ["Plane-wave PAW DFT, with one adsorbate in a periodic slab's cell. A learned potential proposed the poses, r²SCAN+rVV10 relaxed the best, and the other functionals took its lowest structure, which they relaxed again on metals and left as it was elsewhere, so another form may be lower in them. Each value is for the lowest structure found in which the adsorbate stays whole, counted from the clean slab and the free adsorbate, and is negative for binding. A member that reacted in every start, or in effect in its lowest structure, is missing. Reactions weren't searched for and no barrier was calculated, so a member with no remark on a lower product may be only metastable too. Members can also differ in their cell, as each one's coverage shows, and unlike surfaces in their slab's thickness and in how fully they're ended."], "members": [{"member": "N", "note": "0.9 per nm²; N bonded to the surface's Si at 1.75 Å, with 1 Si–Si bond of the slab opened, reaching below the outermost atoms; on a denser k-mesh than usual; this state may have a partly filled band, so its energy may depend more than usual on the coverage; its class is unchecked against measurements; its own record has a doubt", "r²SCAN+rVV10": -4.54, "rev-vdW-DF2": -4.87, "RPBE-D3": -4.31}, {"member": "NH2", "note": "0.9 per nm²; N bonded to the surface's Si at 1.79 Å, reaching below the outermost atoms; its class is unchecked against measurements", "r²SCAN+rVV10": -1.9, "rev-vdW-DF2": -2.0, "RPBE-D3": -1.66, "HSE06-D3": -1.84, "ωB97M-V": -1.91}, {"member": "NH3", "note": "0.9 per nm²; hydrogen-bonded; its class is unchecked against measurements", "r²SCAN+rVV10": -0.74, "rev-vdW-DF2": -0.73, "RPBE-D3": -0.69, "HSE06-D3": -0.73, "ωB97M-V": -0.65}], "agreement": {"margin": 0.05, "all methods": {"on_each_member's_sign": {"agree": 3, "disagree": 0}, "on_each_pair's_order": {"agree": 3, "disagree": 0}}, "rev-vdW-DF2 against r²SCAN+rVV10": {"on_each_member's_sign": {"agree": 3, "disagree": 0}, "on_each_pair's_order": {"agree": 3, "disagree": 0}, "mean_difference": -0.14, "mean_absolute_difference_as_percent_of_the_mean_size": 6.1, "mean_absolute_difference_in_changes_between_members_as_percent_of_their_mean_size": 8.9}, "RPBE-D3 against r²SCAN+rVV10": {"on_each_member's_sign": {"agree": 3, "disagree": 0}, "on_each_pair's_order": {"agree": 3, "disagree": 0}, "mean_difference": 0.173, "mean_absolute_difference_as_percent_of_the_mean_size": 7.2, "mean_absolute_difference_in_changes_between_members_as_percent_of_their_mean_size": 5.0}, "HSE06-D3 against r²SCAN+rVV10": {"on_each_member's_sign": {"agree": 2, "disagree": 0}, "on_each_pair's_order": {"agree": 1, "disagree": 0}, "mean_difference": 0.035, "mean_absolute_difference_as_percent_of_the_mean_size": 2.7, "mean_absolute_difference_in_changes_between_members_as_percent_of_their_mean_size": 4.3}, "ωB97M-V against r²SCAN+rVV10": {"on_each_member's_sign": {"agree": 2, "disagree": 0}, "on_each_pair's_order": {"agree": 1, "disagree": 0}, "mean_difference": 0.04, "mean_absolute_difference_as_percent_of_the_mean_size": 3.8, "mean_absolute_difference_in_changes_between_members_as_percent_of_their_mean_size": 8.6}}}]}